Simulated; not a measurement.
{"formula": "Ba11InSb9", "space_group": "Iba2", "property": "band gap", "method": {"name": "HSE06, without phonons or spin–orbit coupling, but for the values that name the coupling", "program": "dft", "known_error": "In our tests on 150 semiconductors to which it gave 1 to 4 eV, HSE06 missed the measured gap by 0.3 eV on average, and was up to about 1 eV too narrow in ionic ones."}, "notes": ["HSE06's band edges were sought on its k-mesh, at points where the ground state's bands lie at or near their edges, and where its own levels pointed to a narrower gap. So a place that symmetry doesn't fix is usually taken from those bands, and is only rough.", "The change that spin–orbit coupling makes to the gap is from HSE06 made self-consistent with it.", "In our tests on 16 gaps under 4 eV, HSE06 with the coupling was 0.2 eV narrower than measured on average, and it can be 1 eV narrower in an ionic crystal.", "Coordinates of k are in the reciprocal axes of the conventional cell."], "structure": {"cell": {"a": 13.026, "b": 13.701, "c": 18.47}, "sites": [["Ba", "4a", 0, 0, 0], ["Ba", "8c", 0.0724, 0.2767, 0.0258], ["Ba", "8c", 0.0933, 0.2702, 0.3397], ["Ba", "8c", 0.156, 0.1706, 0.6821], ["Ba", "8c", 0.1842, 0.446, 0.5554], ["Ba", "8c", 0.1864, 0.4397, 0.8146], ["In", "4a", 0, 0, 0.2887], ["Sb", "4b", 0, 0.5, 0.4321], ["Sb", "8c", 0.0325, 0.4006, 0.1863], ["Sb", "8c", 0.1226, 0.1112, 0.1811], ["Sb", "8c", 0.1419, 0.1343, 0.8695], ["Sb", "8c", 0.1795, 0.1786, 0.4998]], "relaxed_in": "r²SCAN+rVV10", "starting_structure": "a guess, made by putting other elements into another crystal's structure, and relaxing or resizing it with learned potentials"}, "values": {"band_gap_eV": 1.24, "gap_type": "indirect", "valence_top_at": "Γ", "conduction_bottom_at": "zone-boundary point k = (0.5, 0.5, 0)", "least_direct_gap_eV": 1.35, "least_direct_gap_at": "near k = (0, 0.19, 0)", "band_gap_with_spin_orbit_eV": 1.13, "least_direct_gap_with_spin_orbit_eV": 1.24}, "ground_state": {"method": "r²SCAN+rVV10", "program": "dft", "energy_above_hull_meV_per_atom": 0, "band_gap_eV": 0.98, "band_gap_with_spin_orbit_eV": 0.9, "magnetic_order": "none"}, "run_times": {"this_property": ["HSE06 single point with band energies, 2 runs (42 atoms, 4 k-points): 61 s (bands at 2 k-points) and 3.0 min (bands at 4 k-points) on 32 vCPUs.", "HSE06+SOC single point with band energies (42 atoms, 4 k-points, bands at 2 k-points): 14 min on 32 vCPUs (Intel Xeon).", "Together these used 9.9 vCPU-hours."]}}